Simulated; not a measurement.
{"film": "amorphous InGaZnO₄", "defect": "one Cl in place of an O", "series": "Cl atoms in place of O in amorphous InGaZnO₄, from site to site", "method": "Plane-wave PAW DFT in our DFT code, at the one k-point (¼, ¼, ¼) and at the film's own fixed lattice. r²SCAN found the structures, with the middle of a smooth cutoff at 330 eV in the searches and then at 540 eV. HSE06, DD-PBE0 and HISS are single points at those structures, at 510 eV. DD-PBE0 has 1/ε∞ = 0.276 of exact exchange, by the film's calculated ε∞, and HISS is a double range-separated hybrid. An even number of electrons was relaxed without spin, and then tested for a lower magnetic state in r²SCAN, but not in the hybrids. \"HSE06, relaxed\" is no single point, but has each structure converged again in HSE06. At each charge DFT relaxed starting structures about the site. Where a first round of those gave a form of the wanted sort, with an even number of electrons, a learned potential proposed more. The lowest form of that sort was taken, which needn't be the lowest in the cell. Where hops were searched, it then settled, step by step, into any lower minimum that it reaches with its charge kept, either over less than 0.2 eV or, if that minimum is no hop away, by a way no higher than its lowest hop. The film wasn't annealed about it. At +1 it's the ion Cl⁻ at the chosen O's site, or within 2.5 Å of it. At −1, r²SCAN searched for a form that traps two further electrons on metals, of which one lies within 4.2 Å of that site or of the ion. Where there is none, or the level (+1/−1) lies over the conduction edge, it's a shallow donor as far as this search shows, and any such trap is at most metastable. Its starts had the ion at or beside its site, so that form and level are for an ion that has had no time to diffuse away. Parting into a neutral vacancy and a distant ion is often lower, and is estimated apart, where both were calculated. That adds the vacancy's formation energy to that of the added ion that is its cell's lowest in r²SCAN, with no interaction or barrier. Charge 0 wasn't searched, since all three traps of one electron that we tested gave it to the band in a larger cell. A hop moves the defect by over 1.5 Å, or changes which anions are bonded to each other. It keeps its charge all the way, and in r²SCAN has a barrier back of at least 0.15 eV. Ways on which the charge leaves for a band weren't aimed at, and don't count. A move of under 2.5 Å counts only if the ion both loses a metal and gains one. Changing places with an O was hardly searched. A hop may only cross the void that it's in, and leaving that can take several times as much, so the lowest doesn't show how mobile it is. Its hops were aimed at places between the film's atoms. Most leave its own site vacant, though an O may move in. Those by way of a second vacancy, which may be far lower, weren't searched. A hop's barrier is r²SCAN's highest saddle over the start, with no zero-point energy or correction for images. Where it has several, those within 0.1 eV of that one were tested too, and some lower ones, as where its prefactor is large. Its rate adds the waiting time over any of them that lengthens the wait by a quarter or more in some method. An untested one may still be the slowest. A rate is along that one way, and counts no time in any minimum but the start. A hop's end may fall further. A single hop may be undone, so these aren't the activation energies of diffusion. Climbing-image nudged elastic bands (NEBs) ran towards the likeliest neighbouring minima. A saddle was sought at each hump, and any that converged was relaxed down both sides, until saddles, or NEBs with no hump, joined the two ends, or a few rounds had run. The lowest hops found are given, with each sort of end in turn. Rates are from harmonic transition-state theory with quantum modes and no thermal expansion, times Skodje and Truhlar's tunnelling factor for a parabolic barrier. A prefactor is one saddle's rate divided by exp(−barrier/kT), so it includes the zero-point energy, which the barrier leaves out. Every method's rate has r²SCAN's prefactor, in which any other mode within 15 cm⁻¹ of zero counts as 15. The modes are the whole cell's, at the lower cutoff. Structures and charges are r²SCAN's. A way that was still unjoined after a few rounds of NEBs was dropped, unless those put it under every joined hop, in which case more were run. In, Ga and Zn count as bonded to O, F or N within 2.65, 2.35 and 2.5 Å, and to Cl within 0.35 more. Two anions are bonded within 2.1 Å, or 2.3 with Cl. A metal's count of O leaves out an added O₂. Its bond to O is broken or made if it passes that length by 0.15 Å on both sides.", "film's_making": "The film is modelled by 8 cubic, periodic and stoichiometric cells of 168 atoms, with no surface and no hydrogen of their own. A learned potential cooled each from a melt, at 10 K/ps from 1,900 to 700 K, at no pressure. r²SCAN relaxed the cells to zero pressure, though a cube keeps a shear stress of about 1 GPa, and aged them: it put a vacancy (neutral, and +2) or a proton at each O, or a hydride beside each metal atom, relaxed, undid that and relaxed again, and kept any form that was over 0.04 eV lower with no O–O or metal–metal bond. A wider search can still find lower ones. A sputtered or ALD film isn't made so, and its structure may differ.", "known_errors": "At 14 sites of seven such defects in two compositions, r²SCAN's search was repeated with about twice the starts and paths. Two, of F and Cl in an O's place, found lower starts and hadn't ended. Of the others' 14 lowest barriers, eight stayed within 0.05 eV, and six fell, by 3 to 23%, so a lower hop is often missed. Converged again in cells four times as large, in r²SCAN at the lower cutoff, 13 barriers moved by 0.06 eV (root mean square; 4% of their mean), and one of them by about 20%. Another, which moves 26 atoms, didn't converge there. At the same structures, 94 r²SCAN barriers, none of them O₂'s, differed in VASP by 0.05 eV (root mean square; 4% of their mean), and the oxide ion's by 9%. Against the RPA at the same structures, 131 barriers of F, Cl, N₂ and the oxide ion differed by 8% in r²SCAN, 4% in HSE06, 5% in DD-PBE0 and 14% in HISS (root mean squares, over their mean of 1.3 eV). These defects' prefactors weren't tested, and nor was the harmonic approximation.", "lab_check": "We know of no measured barrier or rate that is surely this defect's, so these values are unchecked.", "cell": {"atoms": "In24 Ga24 Zn24 O96", "side_Å": 12.85, "film's_density_g/cm³": 5.84}, "site": "cell 7, site 140 (In2Ga), an O that was chosen at random, apart from its cell's others", "charges": [{"charge": "+1", "start": {"it_is": "a chloride ion", "its_anions": [{"atom": "Cl", "its_metals_(and_how_many_O_each_has)": "Ga at 2.24 Å (3 O), In at 2.52 Å (5 O), In at 2.89 Å (5 O)", "Bader_charge_e": -0.6}]}, "search": "18 relaxations at neighbouring places, 8 NEBs and 5 saddles, some of which may be the same", "hops": [{"hop": "Cl moves to another place", "its_move_Å": 2.91, "its_metals": {"kept": "none", "lost": "In2Ga", "gained": "In2"}, "from_its_site_at_the_start_and_the_end_Å": [0.3, 3.0], "an_O_ends_within_1_Å_of_where_it_was": false, "saddles_on_the_way": 3, "film's_change": {"furthest_move": "Cl by 2.91 Å", "move_over_0.5_Å": "1 Cl, 7 O, 2 Ga, 3 Zn and 1 In", "bonds_broken": "4 In–O, 1 Ga–O and 4 Zn–O", "bonds_made": "4 Ga–O and 2 Zn–O"}, "saddle": {"its_unstable_mode_moves_most": "Cl", "its_anions": [{"atom": "Cl", "its_metals_(and_how_many_O_each_has)": "Ga at 2.27 Å (3 O), In at 2.92 Å (5 O)", "Bader_charge_e": -0.66}], "atoms_within_3.5_Å_of_the_moving_Cl_xyz": "Cl 0.00 0.00 0.00; Ga 1.32 -0.53 1.77; In -2.05 -0.97 1.85; O 0.02 -1.69 2.45; O 0.09 2.60 -1.51; O -0.36 -1.88 -2.49; O 1.69 1.06 2.49; O -2.59 -1.93 0.06; In 1.44 -2.51 -1.70; O -2.22 0.78 -2.43; Ga -1.00 -0.31 -3.22; O 2.78 -1.45 1.29; In -1.98 2.47 -1.23; O 0.50 3.18 1.29", "imaginary_wavenumber_cm⁻¹": 71}, "end": {"it_is": "a chloride ion", "its_anions": [{"atom": "Cl", "its_metals_(and_how_many_O_each_has)": "In at 2.55 Å (4 O), In at 2.62 Å (4 O)", "Bader_charge_e": -0.64}]}, "end_over_the_start_eV": {"r²SCAN": -0.24, "HSE06": -0.15, "DD-PBE0": -0.15, "HISS": -0.06, "HSE06, relaxed": -0.15}, "barrier_eV": {"r²SCAN": 1.13, "HSE06": 1.26, "DD-PBE0": 1.3, "HISS": 1.47, "HSE06, relaxed": 1.26}, "barrier's_range_across_methods": {"eV": 0.34, "percent_of_their_mean": 26}, "zero-point_change_eV": -0.06, "rates": {"100 °C": {"prefactor_THz": 56.0, "log10_of_the_rate_per_second": {"r²SCAN": -1.5, "HSE06": -3.3, "DD-PBE0": -3.8, "HISS": -6.1, "HSE06, relaxed": -3.3}, "range_in_decades": 4.6}, "250 °C": {"prefactor_THz": 46.0, "log10_of_the_rate_per_second": {"r²SCAN": 2.8, "HSE06": 1.5, "DD-PBE0": 1.2, "HISS": -0.5, "HSE06, relaxed": 1.5}, "range_in_decades": 3.3}, "400 °C": {"prefactor_THz": 42.0, "log10_of_the_rate_per_second": {"r²SCAN": 5.1, "HSE06": 4.2, "DD-PBE0": 3.9, "HISS": 2.6, "HSE06, relaxed": 4.2}, "range_in_decades": 2.5}}, "notes": ["Much of the cell rearranges on the way, so its barrier and prefactor may depend strongly on the cell's size."]}], "notes": ["r²SCAN's search also met a minimum 0.24 eV under the start, with the defect 3.0 Å away and 14 of the atoms moved by over 0.5 Å. That may be a gain of the film's own."]}], "note_on_the_runs": "A run of rough relaxations has up to four, with the time of all and the steps of the longest.", "run_times": ["rough r²SCAN relaxations of a search, in our DFT code, 5 runs (168 atoms): 435 to 1,465 s each on 4 vCPUs (AMD EPYC, Intel Xeon).", "rough r²SCAN bands, with their saddles and descents, in our DFT code, 8 runs (168 atoms): 234 to 3,606 s each on 4 vCPUs (AMD EPYC, AMD EPYC 9755, Intel Xeon).", "r²SCAN saddle search and single point, in our DFT code (168 atoms): 193 s on 8 vCPUs (AMD EPYC).", "single points in HSE06, DD-PBE0, HISS, with the search for lower states, in our DFT code, 2 runs (168 atoms): 44 to 47 s each on one H100.", "HSE06 saddle search and single point, in our DFT code (168 atoms): 35 s on one H100.", "r²SCAN relaxation and single point, in our DFT code (168 atoms): 299 s on 8 vCPUs (AMD EPYC 9755).", "HSE06 relaxation and single point, in our DFT code (168 atoms): 30 s on one H100.", "the whole cell's rough r²SCAN force constants, by finite differences, in our DFT code, 2 runs (168 atoms): 168 to 239 s each on one H100."]}